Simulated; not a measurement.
{"series": "The size of N on a site of C in crystals with a gap, at the charge +1", "what_changes": "the host", "about": "These values are gathered from the members' own records, and the series may have further members that aren't given here. A pair of members is compared in the methods that have both. The methods disagree on it if two put it in opposite orders, each by more than any stated margin, and it's otherwise too close to tell if one is within that margin. Signs are counted likewise. A percentage is null where the mean size is within the margin. Agreement between methods doesn't show that they're right.", "quantities": [{"quantity": "the relaxation volume with the Fermi level tied to the conduction band's edge, in Å³", "methods_and_checks": ["Plane-wave PAW DFT, from supercells' stresses, with each method on its own lattice. Against measurements, and as a share of their mean size, HSE06 missed the volumes of 12 dopants in Si, Ge, GaAs and diamond by 20% on average, the pressure shifts of 16 levels in Si, Ge, GaAs and InP by 19%, and the traceless dipoles of 6 defects in Si and diamond by 26%, with every clear sign right. Most of those levels' shifts are largely the band's own. No other host was checked, and so no oxide or nitride."], "members": [{"member": "3C-SiC", "HSE06": -3.2, "DD-r²SCAN": -3.2, "r²SCAN": -3.1}, {"member": "4H-SiC", "HSE06": -2.4, "DD-r²SCAN": -2.4, "r²SCAN": -2.3}, {"member": "diamond", "HSE06": 0.5, "DD-r²SCAN": 0.6, "r²SCAN": 0.7}], "agreement": {"margin": 0.7, "all methods": {"on_each_member's_sign": {"agree": 2, "disagree": 0, "too_close_to_tell": 1}, "on_each_pair's_order": {"agree": 3, "disagree": 0}}, "DD-r²SCAN against HSE06": {"on_each_member's_sign": {"agree": 2, "disagree": 0, "too_close_to_tell": 1}, "on_each_pair's_order": {"agree": 3, "disagree": 0}, "mean_difference": 0.0333, "mean_absolute_difference_as_percent_of_the_mean_size": 1.6, "mean_absolute_difference_in_changes_between_members_as_percent_of_their_mean_size": 2.7}, "r²SCAN against HSE06": {"on_each_member's_sign": {"agree": 2, "disagree": 0, "too_close_to_tell": 1}, "on_each_pair's_order": {"agree": 3, "disagree": 0}, "mean_difference": 0.133, "mean_absolute_difference_as_percent_of_the_mean_size": 6.6, "mean_absolute_difference_in_changes_between_members_as_percent_of_their_mean_size": 2.7}}}]}